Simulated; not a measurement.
{"formula": "Li3TiF8", "space_group": "Cmcm", "property": "magnetic ground state among collinear orders", "method": {"name": "r²SCAN", "program": "dft", "known_error": "On insulators without a U in our tests, it told rightly whether a magnet has a net moment or is an antiferromagnet in 124 of 135, missed measured ordered moments by 0.4 μB on average, and gave an order to 9 of 22 that really have none. Its competing phases and elements may have used any of our builds. Put on one zero, their energies agreed within 0.13 meV per atom in nine of ten, but about one magnetic run in fifty ended in another state."}, "notes": ["The moments are spins alone, and a site's is that within a sphere whose radius is about 0.4 of its atom's shortest bond.", "A label such as F1 counts that element's sites, in the structure's order.", "Where the moments lie on non-metals, the gap in r²SCAN can be far narrower than a hybrid functional's."], "caution": "Some of these results are doubtful; see the notes after them.", "structure": {"cell": {"a": 6.602, "b": 12.652, "c": 6.471}, "sites": [["Li", "4c", 0, 0.0517, 0.25], ["Li", "8g", 0.2162, 0.3843, 0.25], ["Ti", "4c", 0, 0.6411, 0.25], ["F", "8f", 0, 0.075, 0.5452], ["F", "8f", 0, 0.3659, 0.0409], ["F", "8g", 0.199, 0.7429, 0.25], ["F", "8g", 0.2028, 0.5357, 0.25]], "relaxed_in": "r²SCAN", "starting_structure": "a guess, made by putting other elements into another crystal's structure, and relaxing or resizing it with learned potentials"}, "values": {"magnetic_order": "ferromagnetic", "kind_of_order_is_decided_in_this_method": false, "net_moment_μB_per_formula_unit": 1.0, "magnetisation_T": 0.086, "site_moments_μB": {"F1": 0.48}, "list_of_orders": [{"order": "spins opposed in all of the F1–F1 pairs at 2.65 Å and none at 5.55 Å", "energy_meV_per_magnetic_atom": -0.1}, {"order": "spins opposed in all of the F1–F1 pairs at 2.65 Å and all at 5.55 Å", "energy_meV_per_magnetic_atom": 0.0}, {"order": "spins opposed in all of the F1–F1 pairs at 2.65 Å and half at 5.55 Å", "energy_meV_per_magnetic_atom": 0.0}, {"order": "spins opposed in half of the F1–F1 pairs at 2.65 Å and half at 5.55 Å", "energy_meV_per_magnetic_atom": 0.0}, {"order": "parallel spins", "energy_meV_per_magnetic_atom": 0}]}, "ground_state": {"method": "r²SCAN", "program": "dft", "energy_above_hull_meV_per_atom": 48}, "notes_on_the_results": {"notes": ["By their coarse meshes of k-points, the list's energies can be several meV off.", "The lowest orders that were compared lie within 1 meV per magnetic atom of each other, so in this method the crystal would order only below about 10 K, if at all, unless other pairs of spins couple more strongly.", "The magnetic order is undecided, since the lowest states are too close to rank with confidence. One of them has opposed spins and no net moment, and the values are for another.", "This is the lowest state found from 15 collinear starts. The list's distances and energies, per magnetic atom, are from rougher runs with fewer k-points, on the structure relaxed from parallel spins. With the full k-points, and relaxed only where that promised a gain, the best other state lies within 0.1 meV per magnetic atom of it. The gap depends on the order: in r²SCAN and on the same k-points, another state, with opposed spins and no net moment, has a gap that is 0.19 eV wider. The list leaves out further states, from 0.0 up. The atoms that count as magnetic here are 1/4 of the F."]}}